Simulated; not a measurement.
{"material": "Cmc2₁ HfGeTe₄(010) on Pnma SnS(100)", "family": "junctions of semiconductors and insulators", "design": {"substrate": "SnS", "film": "HfGeTe4", "fit": 1}, "method": "One abrupt interface between two stoichiometric slabs in vacuum, at 0 K, with the film strained to the substrate. Indices are on the axes of each space group's standard setting. Each crystal was relaxed beforehand in r²SCAN+rVV10 in VASP. The learned potential PET-MAD ranked its faces and endings, and with D3 chose the arrangement, and but for magnetic metals and some other magnets set the film's thinning and inner displacements and each slab's far face, which DFT holds as they are. r²SCAN+rVV10 in our DFT code (PAW, 480 eV, dipole correction) relaxed up to 6 Å on each side of the interface, and the same atoms of each slab alone, for up to three pairs of endings. The values are those of the pair with the highest work of separation less the cost of its two cuts, which is the potential's less what the bare slabs gain in DFT. Band edges are those of the unstrained bulk crystals in HSE06, plus any spin–orbit shift, lined up by the atoms' potentials in each slab's middle, and followed to the interface along any field there. The spin–orbit shifts of HfGeTe₄ are HSE06's own, on that build. They're how far the whole zone's edges move, against the mean potential, when the coupling is turned on. The spin–orbit shifts of SnS are from r²SCAN in VASP.", "check_against_measurements": {"summary": "The valence offsets were compared with published measurements on 103 pairs, whatever face was measured, and the conduction offsets on 40, many of them derived from measured gaps. They were 0.91 and 0.93 eV off (root mean square). Half of the valence offsets were within 0.38 eV, but 19 missed by over 1 eV, and the worst by 3.9 eV. Sorted afterwards, those with a face that is said to be made neutral by a partly filled plane, or with a warning of a field, did no better than predicting no change, and those with a gap of over 6 eV were about 1.2 eV off. The work and the dipole are unchecked. About a fifth of the library was added after this comparison: most of its magnets, ordered alloys and semimetals, every crystal of over 24 atoms, and those with Pr, Nd or a noble gas.", "properties": {"valence offset": {"bar": "missed, with a mean error in a change of 0.92 eV, against a bar of 0.35 and 1.76 for predicting no change", "least_change_taken_as_resolved": "0.95 eV"}, "conduction offset": {"bar": "missed, with a mean error in a change of 0.70 eV, against a bar of 0.35 and 1.42 for predicting no change", "least_change_taken_as_resolved": "0.95 eV"}}}, "known_limit": "Our DFT code often warns that a k-mesh, which is shifted off Γ, lacks the crystal's symmetry. For 107 bulk crystals with that warning, the HSE06 gaps were within 0.1 eV of VASP's. Its effect on the slabs is untested.", "warnings": ["Nothing tests how far the two crystals would react in time, or whether this interface could be grown. Other faces, endings or oxygen contents can give very different values."], "caution": "Some of these results are doubtful; see the notes after them.", "substrate": {"formula": "SnS", "space_group": "Pnma", "lattice_lengths_A": [11.164, 3.962, 4.426], "face": "(100)", "cells_in_the_ending": 1, "outer_planes_before_relaxing": "Sn, S at 0.3 Å, S at 2.6 Å, Sn at 2.9 Å", "on_the_relaxed_bare_face": "each element's outermost atom lies at a depth of 0.0 Å for Sn and 0.4 Å for S", "hse06_gap_eV": 1.13, "r2scan_rvv10_gap_without_spin_orbit_coupling_eV": 1.05, "spin_orbit_coupling_included": true, "bare_ionisation_energy_eV": 4.7, "bare_electron_affinity_eV": 3.57}, "film": {"formula": "HfGeTe4", "space_group": "Cmc2_1", "lattice_lengths_A": [3.98, 16.195, 11.036], "face": "(010)", "cells_in_the_ending": 1, "outer_planes_before_relaxing": "Te, Te at 1.3 Å, Te at 1.6 Å, Hf at 2.2 Å", "on_the_relaxed_bare_face": "each element's outermost atom lies at a depth of 0.0 Å for Te, 2.1 Å for Hf and 3.3 Å for Ge", "note": "The lattice lengths are the unstrained crystal's, and the bare levels the strained film's.", "hse06_gap_eV": 0.62, "r2scan_rvv10_gap_without_spin_orbit_coupling_eV": 0.48, "spin_orbit_coupling_included": true, "bare_ionisation_energy_eV": 4.63, "bare_electron_affinity_eV": 4.01}, "fit": "2 cells of HfGeTe₄(010) on 5 of SnS(100), with [100] along [010], in 87.7 Å² and 152 atoms; the film is strained by +0.3% and −0.4% in the plane and +0.3% along its normal", "values": {"valence_offset_eV": 0.12, "conduction_offset_eV": -0.39, "work_of_separation_J_per_m2": 0.22, "shortest_distance_across_A": 3.48, "interface_dipole_eV": 0.05, "alignment": "between types I and II, as the two valence edges are nearly level"}, "standard_errors": {}, "definitions": {"valence_offset_eV": "The film's valence edge less the substrate's.", "conduction_offset_eV": "The film's conduction edge less the substrate's.", "work_of_separation_J_per_m2": "The energy to part the interface into two relaxed slabs, with the film still strained.", "shortest_distance_across_A": "The shortest distance between an atom of the substrate and one of the film.", "interface_dipole_eV": "How far joining raises the film's levels against the substrate's, from where a common vacuum level puts them."}, "search": ["the learned potential PET-MAD, with D3's dispersion, relaxed 32 placings, and has a work of separation of 0.21 J/m² for this one", "SnS ends, before relaxing and in one cell of its face, in Sn, S at 0.3 Å, S at 2.6 Å, Sn at 2.9 Å", "HfGeTe₄ ends, before relaxing and in one cell of its face, in Te, Te at 1.3 Å, Te at 1.6 Å, Hf at 2.2 Å"], "other_endings": [], "bonding": "shortest distance across 3.48 Å (Te–S, the film's atom first); contacts within 1.17 times their covalent radii and 0.7 Å of both atoms' shortest: none", "structure": {"cell_A": [[3.962, 0.0, 0.0], [0.0, 22.129, 0.0], [0.0, 0.0, 60.48]], "symbols": "Sn S S Sn Sn S S Sn Sn S S Sn Sn S S Sn Sn S S Sn Sn S S Sn Sn S S Sn Sn S S Sn Sn S S Sn Sn S S Sn Sn S S Sn Sn S S Sn Sn S S Sn Sn S S Sn Sn S S Sn Sn S S Sn Sn S S Sn Sn S S Sn Sn S S Sn Sn S S Sn Te Te Te Hf Te Ge Ge Te Hf Te Te Te Te Te Te Hf Te Ge Ge Te Hf Te Te Te Te Te Te Hf Te Ge Ge Te Hf Te Te Te Te Te Te Hf Te Ge Ge Te Hf Te Te Te Te Te Te Hf Te Ge Ge Te Hf Te Te Te Te Te Te Hf Te Ge Ge Te Hf Te Te Te", "substrate_atoms": 80, "positions_from_the_learned_potential_A": [[2.97, 3.97, 7.14], [0.99, 2.23, 7.51], [2.96, 4.43, 9.71], [0.98, 1.74, 10.05], [2.97, 2.77, 12.75], [0.99, 0.07, 13.1], [2.97, 2.28, 15.34], [0.99, 0.56, 15.69], [2.97, 3.87, 18.33], [0.99, 2.14, 18.68], [2.97, 4.36, 20.92], [0.99, 1.66, 21.27], [2.98, 2.68, 23.95], [1.0, 22.12, 24.39], [2.97, 2.25, 26.52], [0.99, 0.51, 26.95], [2.97, 8.39, 7.14], [0.99, 6.66, 7.51], [2.96, 8.86, 9.71], [0.98, 6.16, 10.05], [2.97, 7.2, 12.75], [0.99, 4.5, 13.1], [2.97, 6.71, 15.34], [0.99, 4.98, 15.69], [2.97, 8.3, 18.33], [0.99, 6.57, 18.68], [2.97, 8.78, 20.92], [0.99, 6.08, 21.27], [2.98, 7.14, 23.98], [0.99, 4.41, 24.22], [2.97, 6.61, 26.51], [0.99, 4.84, 26.8], [2.97, 12.82, 7.14], [0.99, 11.09, 7.51], [2.96, 13.29, 9.71], [0.98, 10.59, 10.05], [2.97, 11.62, 12.75], [0.99, 8.92, 13.1], [2.97, 11.13, 15.34], [0.99, 9.41, 15.69], [2.97, 12.72, 18.33], [0.99, 11.0, 18.68], [2.97, 13.21, 20.92], [0.99, 10.51, 21.27], [2.98, 11.52, 23.99], [0.99, 8.86, 24.35], [2.98, 11.06, 26.56], [1.0, 9.31, 26.94], [2.97, 17.25, 7.14], [0.99, 15.51, 7.51], [2.96, 17.71, 9.71], [0.98, 15.02, 10.05], [2.97, 16.05, 12.75], [0.99, 13.35, 13.1], [2.97, 15.56, 15.34], [0.99, 13.83, 15.69], [2.97, 17.15, 18.33], [0.99, 15.42, 18.68], [2.97, 17.63, 20.92], [0.99, 14.93, 21.27], [2.98, 15.99, 23.88], [0.99, 13.25, 24.31], [2.97, 15.48, 26.39], [0.99, 13.77, 26.87], [2.97, 21.67, 7.14], [0.99, 19.94, 7.51], [2.96, 0.01, 9.71], [0.98, 19.44, 10.05], [2.97, 20.47, 12.75], [0.99, 17.77, 13.1], [2.97, 19.99, 15.34], [0.99, 18.26, 15.69], [2.97, 21.57, 18.33], [0.99, 19.85, 18.68], [2.97, 22.06, 20.92], [0.99, 19.36, 21.27], [2.98, 20.39, 24.04], [1.0, 17.71, 24.29], [2.97, 19.87, 26.58], [0.99, 18.13, 26.89], [0.97, 21.62, 53.34], [0.97, 8.11, 52.09], [2.94, 2.16, 51.76], [2.95, 10.18, 51.21], [2.94, 5.52, 50.09], [0.96, 2.56, 49.99], [2.94, 8.09, 49.31], [0.97, 22.11, 49.21], [0.96, 4.66, 48.08], [0.96, 7.68, 47.56], [2.95, 2.57, 47.25], [2.94, 4.96, 45.92], [2.95, 21.56, 45.29], [2.94, 8.1, 43.95], [0.96, 2.14, 43.65], [0.96, 10.19, 43.12], [0.96, 5.51, 41.97], [2.95, 2.55, 41.89], [0.96, 8.08, 41.2], [2.94, 22.1, 41.12], [2.94, 4.66, 39.97], [2.94, 7.68, 39.44], [0.96, 2.57, 39.13], [0.96, 4.96, 37.8], [0.97, 21.56, 37.17], [0.96, 8.1, 35.83], [2.95, 2.14, 35.53], [2.95, 10.19, 35.01], [2.95, 5.52, 33.9], [0.96, 2.55, 33.79], [2.95, 8.1, 33.08], [0.96, 22.12, 33.0], [0.97, 4.64, 31.91], [0.96, 7.69, 31.31], [2.95, 2.58, 30.97], [2.95, 5.05, 29.8], [0.97, 10.55, 53.34], [0.97, 19.17, 52.09], [2.94, 13.22, 51.76], [2.95, 21.24, 51.21], [2.94, 16.59, 50.09], [0.96, 13.63, 49.99], [2.94, 19.16, 49.31], [0.97, 11.05, 49.21], [0.96, 15.73, 48.08], [0.96, 18.75, 47.56], [2.95, 13.63, 47.25], [2.94, 16.03, 45.92], [2.95, 10.5, 45.29], [2.94, 19.17, 43.95], [0.96, 13.21, 43.65], [0.96, 21.26, 43.12], [0.96, 16.57, 41.97], [2.95, 13.61, 41.89], [0.96, 19.15, 41.2], [2.94, 11.04, 41.12], [2.94, 15.73, 39.97], [2.94, 18.75, 39.44], [0.96, 13.63, 39.13], [0.96, 16.03, 37.8], [0.97, 10.5, 37.17], [0.96, 19.17, 35.83], [2.95, 13.21, 35.53], [2.94, 21.26, 35.01], [2.95, 16.59, 33.92], [0.96, 13.62, 33.79], [2.94, 19.16, 33.1], [0.96, 11.05, 33.0], [0.97, 15.71, 31.93], [0.96, 18.76, 31.33], [2.94, 13.65, 30.99], [2.95, 16.14, 29.83]], "relaxed_positions_A": [[2.97, 3.97, 7.14], [0.99, 2.23, 7.51], [2.96, 4.43, 9.71], [0.98, 1.74, 10.05], [2.97, 2.77, 12.75], [0.99, 0.07, 13.1], [2.97, 2.28, 15.34], [0.99, 0.56, 15.69], [2.97, 3.87, 18.33], [0.99, 2.14, 18.68], [2.97, 4.36, 20.92], [0.99, 1.66, 21.27], [2.97, 2.67, 23.93], [0.99, 22.13, 24.39], [2.97, 2.25, 26.53], [0.99, 0.52, 26.94], [2.97, 8.39, 7.14], [0.99, 6.66, 7.51], [2.96, 8.86, 9.71], [0.98, 6.16, 10.05], [2.97, 7.2, 12.75], [0.99, 4.5, 13.1], [2.97, 6.71, 15.34], [0.99, 4.98, 15.69], [2.97, 8.3, 18.33], [0.99, 6.57, 18.68], [2.97, 8.78, 20.92], [0.99, 6.08, 21.27], [2.97, 7.16, 23.95], [0.99, 4.42, 24.21], [2.97, 6.64, 26.49], [0.99, 4.86, 26.76], [2.97, 12.82, 7.14], [0.99, 11.09, 7.51], [2.96, 13.29, 9.71], [0.98, 10.59, 10.05], [2.97, 11.62, 12.75], [0.99, 8.92, 13.1], [2.97, 11.13, 15.34], [0.99, 9.41, 15.69], [2.97, 12.72, 18.33], [0.99, 11.0, 18.68], [2.97, 13.21, 20.92], [0.99, 10.51, 21.27], [2.97, 11.53, 23.98], [0.99, 8.88, 24.34], [2.97, 11.07, 26.55], [0.99, 9.33, 26.91], [2.97, 17.25, 7.14], [0.99, 15.51, 7.51], [2.96, 17.71, 9.71], [0.98, 15.02, 10.05], [2.97, 16.05, 12.75], [0.99, 13.35, 13.1], [2.97, 15.56, 15.34], [0.99, 13.83, 15.69], [2.97, 17.15, 18.33], [0.99, 15.42, 18.68], [2.97, 17.63, 20.92], [0.99, 14.93, 21.27], [2.97, 16.0, 23.87], [0.99, 13.26, 24.32], [2.97, 15.48, 26.4], [0.99, 13.77, 26.86], [2.97, 21.67, 7.14], [0.99, 19.94, 7.51], [2.96, 0.01, 9.71], [0.98, 19.44, 10.05], [2.97, 20.47, 12.75], [0.99, 17.77, 13.1], [2.97, 19.99, 15.34], [0.99, 18.26, 15.69], [2.97, 21.57, 18.33], [0.99, 19.85, 18.68], [2.97, 22.06, 20.92], [0.99, 19.36, 21.27], [2.97, 20.39, 24.02], [0.99, 17.72, 24.31], [2.97, 19.88, 26.58], [0.99, 18.14, 26.89], [0.97, 21.63, 53.36], [0.97, 8.12, 52.12], [2.94, 2.17, 51.78], [2.95, 10.19, 51.23], [2.95, 5.54, 50.11], [0.96, 2.58, 50.02], [2.95, 8.1, 49.33], [0.97, 22.13, 49.23], [0.97, 4.68, 48.1], [0.97, 7.7, 47.58], [2.95, 2.58, 47.27], [2.95, 4.98, 45.94], [2.95, 21.58, 45.31], [2.94, 8.12, 43.97], [0.97, 2.16, 43.67], [0.97, 10.21, 43.14], [0.97, 5.52, 41.99], [2.95, 2.56, 41.91], [0.96, 8.1, 41.22], [2.95, 22.12, 41.14], [2.95, 4.68, 39.99], [2.95, 7.7, 39.46], [0.97, 2.58, 39.15], [0.97, 4.98, 37.82], [0.97, 21.58, 37.19], [0.96, 8.12, 35.85], [2.95, 2.16, 35.55], [2.95, 10.2, 35.02], [2.95, 5.53, 33.9], [0.97, 2.55, 33.79], [2.95, 8.11, 33.08], [0.97, 22.11, 33.01], [0.97, 4.65, 31.91], [0.97, 7.69, 31.32], [2.95, 2.59, 30.98], [2.95, 5.06, 29.8], [0.97, 10.56, 53.36], [0.97, 19.19, 52.12], [2.94, 13.24, 51.78], [2.95, 21.25, 51.23], [2.95, 16.6, 50.11], [0.96, 13.64, 50.02], [2.95, 19.17, 49.33], [0.97, 11.06, 49.23], [0.97, 15.74, 48.1], [0.97, 18.76, 47.58], [2.95, 13.64, 47.27], [2.95, 16.04, 45.94], [2.95, 10.51, 45.31], [2.94, 19.18, 43.97], [0.97, 13.22, 43.67], [0.97, 21.27, 43.14], [0.97, 16.59, 41.99], [2.95, 13.63, 41.91], [0.96, 19.16, 41.22], [2.95, 11.05, 41.14], [2.95, 15.74, 39.99], [2.95, 18.76, 39.46], [0.97, 13.64, 39.15], [0.97, 16.04, 37.82], [0.97, 10.51, 37.19], [0.96, 19.18, 35.85], [2.95, 13.22, 35.55], [2.95, 21.26, 35.02], [2.95, 16.6, 33.91], [0.97, 13.62, 33.79], [2.95, 19.17, 33.09], [0.97, 11.04, 33.01], [0.97, 15.73, 31.91], [0.96, 18.77, 31.32], [2.95, 13.68, 30.97], [2.95, 16.16, 29.81]], "largest_force_eV_per_A": 0.042}, "notes_on_the_results": {"warnings": ["The comparison with measurements had no search of the whole zone, and took every spin–orbit shift from r²SCAN, so it doesn't test how the edges of SnS and HfGeTe₄ are found here."]}, "run_times": ["structure search with the learned potential PET-MAD and D3 (152 atoms): 239 s on 16 vCPUs (AMD EPYC).", "r²SCAN+rVV10 potentials and edges of a bulk crystal in our DFT code, 2 runs (8 to 12 atoms): 8 to 13 s each on 16 vCPUs (Intel Xeon).", "HSE06 band edges of a bulk crystal in our DFT code, 2 runs (8 to 12 atoms): 20 to 47 s each on 16 vCPUs (Intel Xeon).", "r²SCAN+rVV10 relaxation of a slab in our DFT code, 3 runs (72 to 152 atoms): 108 to 711 s each on 16 vCPUs (AMD EPYC, Intel Xeon).", "r²SCAN+rVV10 single point of a slab in our DFT code (152 atoms): 314 s on 60 vCPUs (Intel Xeon).", "r²SCAN+rVV10 single point of a slab in our DFT code, 2 runs (72 to 80 atoms): 67 to 87 s each on 16 vCPUs (AMD EPYC).", "HSE06 band edges of SnS, at listed points and over the zone, in our DFT code (8 atoms): 13 s on 16 vCPUs (AMD EPYC).", "HSE06 band edges of HfGeTe₄, at listed points and over the zone, in our DFT code (12 atoms): 35 s on 16 vCPUs (Intel Xeon).", "HSE06 band edges of HfGeTe₄ over the zone, without and with spin–orbit coupling, each started from r²SCAN, in our DFT code (12 atoms): 286 s on 16 vCPUs (Intel Xeon)."]}